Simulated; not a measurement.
{"subject": "a clean grain boundary", "material": "HfN (rock salt)", "boundary": "Σ51 (551)[1-10] symmetric tilt boundary", "method": "Plane-wave PAW DFT in our DFT code, at 0 K, without vibrations or spin–orbit coupling. The cell is a periodic bicrystal of 76 atoms, with two equivalent boundaries about 13 Å apart. r²SCAN relaxed its atoms (to 0.01 eV/Å, from a shaken start in place of the program's test for saddles) and its third vector, with the other two held at r²SCAN's bulk lattice. The boundary's energy is the bicrystal's excess over the perfect crystal, on the same k-points in the plane. The work of separation is the energy to part one boundary into two faces in 2 times its repeat, so it has no plastic work and no larger reconstruction. The faces are as the cut leaves them, and may keep part of the boundary. They may also be rough, or rebuild within that repeat as they relax. r²SCAN relaxed the faces on a coarser mesh, and their energy is on one as fine as the bicrystal's. Wherever its k-points in the plane aren't the bicrystal's, the work counts from a further single point of the bicrystal on them. The values in PBEsol and RPBE are single points on r²SCAN's structures, scaled evenly to each method's own bulk volume. The bicrystal's mesh has 96 k-points, a Gaussian smearing of 0.15 eV is extrapolated to none, and the smooth cutoff's middle is 510 eV in r²SCAN, 480 eV in PBEsol and 480 eV in RPBE. The search for lower electronic states was on for these energies.", "search": "Potentials only proposed the structures. 537 trials, many with annealing, varied the grains' slide and the boundary's number of atoms, in repeats of up to 2 coincidence cells, at the crystal's own composition. Most ran on the learned potential NEP89, and the learned potential PET-MAD ranked the best. The first two searches, which were independent, ended on the same energy. r²SCAN relaxed 4 candidates, and this is the lowest that ended soundly, or the simplest within 0.003 J/m² plus 0.7% of it. The cut is the weaker in r²SCAN of the two weakest that the potential found in 659 trials, in the boundary's own repeat and a larger one. It tried flat and wavy cuts, and others from annealing which side each atom goes to, on a fitted count of broken bonds.", "lab_check": "Our energies of conducting compounds' boundaries have no lab check, as we found no usable measurement.", "our_tests": "These are of samples from all our crystals. Of 62 boundaries searched again, about three times as long and from other seeds, 4 fell by 3 to 5% in energy and no other by over 1%. In 30, grains 1.7 times as thick changed the energy by 1.3% on average (at most 6.5%), and the excess volume by 0.03 Å (10% of its mean). Relaxing 13 again, with no symmetry and the program's own tolerances and test for saddles, left 12 within 0.5%, while one grain of the other transformed. On six, VASP's r²SCAN was within 3% of our DFT code's in the work of separation, and in the energy within 4%, or 0.003 J/m² for a twin of 0.02.", "doubts": ["Its work of separation is an upper bound, as a larger repeat or a further search may find a weaker cut.", "Some of these results are doubtful; see the notes after them."], "geometry": {"relation": "The upper grain is the lower one turned by 180° about the boundary's normal.", "disorientation_deg": 16.1, "lower_grain's_directions": {"x": "[1-10]", "y": "[1 1 -10]"}, "r²SCAN_lattice_constants_A": [4.525, 4.525, 4.525], "in_series": ["symmetric tilt about [1-10], at 163.9° (the tilt angle, which is 0° on (001))"]}, "boundary_energy_J_m2": {"r²SCAN": 1.789, "PBEsol": 2.105, "RPBE": 1.572}, "work_of_separation_J_m2": {"r²SCAN": 2.97, "PBEsol": 3.11, "RPBE": 2.26}, "agreement": "The methods agree on the sign of the boundary's energy, and span 30% of r²SCAN's value. The methods agree on the sign of the work of separation, and span 29% of r²SCAN's value.", "r²SCAN_plain_faces": {"about": "r²SCAN relaxed the perfect crystal's slab, 14 Å thick or more and in its smallest repeat, at the flat cut on this plane that the potential found weakest. Where the grains' planes differ, it's the mean of their two slabs. They weren't rebuilt, and here lie well above the faces that the boundary's own cut leaves. The work to those faces is the work of that cleaving less the boundary's energy.", "work_of_cleaving_the_perfect_crystal_J_m2": 5.19, "work_of_separation_to_those_faces_J_m2": 3.4}, "r²SCAN_form": {"about": "A bond joins unlike atoms within 2.83 Å, so any between like atoms go uncounted. An atom is disturbed if its nearest shells, of twelve or more atoms, lie, as a root mean square, over a tenth of the shortest bond from their places in either grain. A hole's radius is the distance from its middle to the nearest nucleus. Counts are for one boundary.", "excess_volume_A3_per_A2": 0.61, "repeat_in_coincidence_cells": 1, "repeat's_area_A2": 36.6, "the_boundary's_plane_is": "no mirror or glide plane", "disturbed_atoms_per_nm2": 46.5, "net_bonds_missing_per_nm2": 16.4, "bonds_cut_in_separation_per_nm2": 26.0, "shortest_distances_A": {"bicrystal": {"Hf–Hf": 2.9, "Hf–N": 2.1, "N–N": 3.0}, "bulk": {"Hf–Hf": 3.2, "Hf–N": 2.26, "N–N": 3.2}}, "roomiest_hole's_radius_A": {"bicrystal": 2.25, "bulk": 1.96}}, "r²SCAN_sites": {"about": "The 12 most disturbed of the boundary's unlike sites, and then the bulk's.", "columns": ["element", "height_over_the_boundary_A", "in_each_repeat", "bonds", "shortest_bond_A", "mean_bond_A", "voronoi_volume_A3", "bader_charge_e"], "rows": [["Hf", 0.18, 1, 3, 2.1, 2.28, 17.7, 1.28], ["N", -1.42, 1, 4, 2.1, 2.14, 14.2, -1.8], ["Hf", 2.38, 1, 4, 2.24, 2.27, 15.2, 1.25], ["N", -0.28, 1, 5, 2.16, 2.18, 12.5, -1.89], ["Hf", 1.18, 1, 5, 2.17, 2.21, 12.9, 1.81], ["N", 1.71, 1, 6, 2.21, 2.31, 12.4, -2.01], ["Hf", -2.77, 1, 6, 2.12, 2.23, 11.0, 2.26], ["N", -2.6, 1, 4, 2.12, 2.16, 14.4, -1.83], ["Hf", -1.71, 1, 6, 2.16, 2.23, 11.0, 2.15], ["N", 2.72, 1, 6, 2.2, 2.23, 11.1, -2.01], ["N", -0.33, 1, 5, 2.28, 2.29, 14.0, -1.97], ["Hf", -1.95, 1, 6, 2.14, 2.29, 12.1, 2.17], ["Hf", "bulk", null, 6, 2.26, 2.26, 11.6, 2.02], ["N", "bulk", null, 6, 2.26, 2.26, 11.6, -2.02]]}, "r²SCAN_other_forms": [{"repeat_in_coincidence_cells": 1, "boundary_energy_J_m2": 1.81, "excess_volume_A3_per_A2": 0.45}, {"repeat_in_coincidence_cells": 1, "boundary_energy_J_m2": 1.827, "excess_volume_A3_per_A2": 0.4}], "r²SCAN_structure": {"about": "The relaxed bicrystal, in Cartesian Å. One boundary lies at z = 12.65, and the other at about 0.", "cell": [[3.2, 0.0, 0.0], [1.6, 11.426, 0.0], [0.0, 0.0, 25.307]], "atoms": ["Hf 4.00 11.01 0.18", "Hf 4.00 7.25 1.18", "N 0.80 4.97 1.29", "Hf 0.80 2.62 1.30", "N 0.80 0.45 1.71", "Hf 2.40 9.65 2.38", "N 2.40 7.38 2.72", "Hf 2.40 5.12 2.86", "N 2.40 2.86 3.02", "Hf 2.40 0.62 3.31", "N 4.00 9.85 3.93", "Hf 4.00 7.62 4.22", "N 0.80 5.34 4.46", "Hf 0.80 3.08 4.68", "N 0.80 0.89 4.99", "Hf 2.40 10.11 5.43", "N 2.40 7.84 5.80", "Hf 2.40 5.57 6.06", "N 2.40 3.32 6.26", "Hf 2.40 1.11 6.63", "N 4.00 10.30 6.99", "Hf 4.00 8.07 7.38", "N 4.00 5.81 7.64", "Hf 0.80 3.55 7.86", "N 0.80 1.31 8.22", "Hf 2.40 10.50 8.58", "N 2.40 8.34 9.02", "Hf 2.40 6.12 9.21", "N 2.40 3.75 9.41", "Hf 2.40 1.41 9.89", "N 4.00 10.73 10.05", "Hf 4.00 8.69 10.70", "N 4.00 6.33 10.78", "Hf 0.80 3.97 10.95", "N 0.80 1.78 11.23", "N 2.40 8.80 12.32", "Hf 2.40 6.45 12.36", "N 2.40 4.23 12.37", "Hf 0.80 0.41 12.83", "Hf 0.80 4.18 13.84", "N 4.00 6.46 13.95", "Hf 4.00 8.80 13.95", "N 4.00 10.97 14.36", "Hf 2.40 1.78 15.03", "N 2.40 4.04 15.38", "Hf 2.40 6.30 15.52", "N 2.40 8.57 15.67", "Hf 2.40 10.81 15.96", "N 0.80 1.58 16.58", "Hf 0.80 3.81 16.87", "N 4.00 6.08 17.11", "Hf 4.00 8.34 17.34", "N 4.00 10.54 17.64", "Hf 2.40 1.32 18.08", "N 2.40 3.59 18.45", "Hf 2.40 5.86 18.71", "N 2.40 8.10 18.92", "Hf 2.40 10.32 19.28", "N 0.80 1.13 19.64", "Hf 0.80 3.36 20.03", "N 0.80 5.61 20.29", "Hf 4.00 7.88 20.51", "N 4.00 10.12 20.88", "Hf 2.40 0.92 21.23", "N 2.40 3.09 21.67", "Hf 2.40 5.31 21.86", "N 2.40 7.67 22.06", "Hf 2.40 10.01 22.54", "N 0.80 0.70 22.70", "Hf 0.80 2.73 23.35", "N 0.80 5.10 23.43", "Hf 4.00 7.45 23.60", "N 4.00 9.65 23.89", "N 2.40 2.63 24.98", "Hf 2.40 4.97 25.01", "N 2.40 7.19 25.03"]}, "notes_on_the_results": {"doubts": ["Few or none of the search's random starts led straight to this form, so a lower one may well exist.", "In r²SCAN, PBEsol and RPBE the cleaved cell is spin-polarised."]}, "run_times": ["search for the boundary's low forms, on the learned potential NEP89 (in LAMMPS) and the learned potential PET-MAD, 2 runs: 351 to 373 s each on 16 vCPUs (AMD EPYC, Intel Xeon).", "r²SCAN relaxation of the bulk, in our DFT code (2 atoms): 20 s on 16 vCPUs (AMD EPYC).", "r²SCAN relaxation of one form of the boundary, with single points of it and of the perfect crystal, in our DFT code, 3 runs (76 atoms): 443 to 736 s each on 16 vCPUs (AMD EPYC, AMD EPYC 9755).", "r²SCAN relaxation of one form of the boundary, with single points of it and of the perfect crystal, in our DFT code (144 atoms): 629 s on 32 vCPUs (AMD EPYC).", "r²SCAN single points of the bicrystal and the perfect crystal, in our DFT code (76 atoms): 1,244 s on 16 vCPUs (AMD EPYC).", "search for the weakest cut, on the learned potential PET-MAD, 2 runs (76 to 152 atoms): 82 to 115 s each on 16 vCPUs (AMD EPYC, Intel Xeon).", "r²SCAN relaxation and single point of the cleaved cell, in our DFT code, 5 runs (46 to 152 atoms): 136 to 625 s each on one H100.", "search for the weakest cut, by annealing on broken bonds and then on the learned potential PET-MAD, 2 runs (76 to 152 atoms): 126 to 288 s each on 16 vCPUs (AMD EPYC).", "r²SCAN single point of the bicrystal, on the k-points of its wider cleaved cell, in our DFT code (76 atoms): 46 s on one H100.", "PBEsol relaxation of the bulk, in our DFT code (2 atoms): 17 s on 16 vCPUs (AMD EPYC).", "PBEsol single points of the bicrystal and the perfect crystal, in our DFT code (76 atoms): 29 s on one H100.", "PBEsol single point of the cleaved cell, in our DFT code (152 atoms): 154 s on one H100.", "PBEsol single point of the bicrystal, on the k-points of its wider cleaved cell, in our DFT code (76 atoms): 28 s on one H100.", "RPBE relaxation of the bulk, in our DFT code (2 atoms): 18 s on 16 vCPUs (AMD EPYC).", "RPBE single points of the bicrystal and the perfect crystal, in our DFT code (76 atoms): 33 s on one H100.", "RPBE single point of the cleaved cell, in our DFT code (152 atoms): 198 s on one H100.", "RPBE single point of the bicrystal, on the k-points of its wider cleaved cell, in our DFT code (76 atoms): 26 s on one H100.", "r²SCAN single points of the bicrystal and the perfect crystal, in our DFT code, 2 runs (76 atoms): 52 to 57 s each on one H100.", "search for the perfect crystal's weakest flat cut, on the learned potential PET-MAD (46 atoms): 31 s on 8 vCPUs (AMD EPYC)."]}